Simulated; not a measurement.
{"material": "Fm-3m NiO(100) on R3m GeTe(11-20)", "family": "junctions of semiconductors and insulators", "design": {"substrate": "GeTe", "film": "NiO", "fit": 1}, "method": "One abrupt interface between two stoichiometric slabs in vacuum, at 0 K, with the film strained to the substrate. Indices are on the axes of each space group's standard setting. Each crystal was relaxed beforehand in r²SCAN+rVV10 in VASP. The learned potential PET-MAD ranked its faces and endings, and with D3 chose the arrangement, and but for magnetic metals and some other magnets set the film's thinning and inner displacements and each slab's far face, which DFT holds as they are. r²SCAN+rVV10 in our DFT code (PAW, 480 eV, dipole correction) relaxed up to 6 Å on each side of the interface, and the same atoms of each slab alone, for up to three pairs of endings. The values are those of the pair with the highest work of separation less the cost of its two cuts, which is the potential's less what the bare slabs gain in DFT. Band edges are those of the unstrained bulk crystals in HSE06, plus any spin–orbit shift, lined up by the atoms' potentials in each slab's middle, and followed to the interface along any field there. The spin–orbit shifts of GeTe are HSE06's own, on that build. They're how far the whole zone's edges move, against the mean potential, when the coupling is turned on.", "check_against_measurements": {"summary": "The valence offsets were compared with published measurements on 103 pairs, whatever face was measured, and the conduction offsets on 40, many of them derived from measured gaps. They were 0.91 and 0.93 eV off (root mean square). Half of the valence offsets were within 0.38 eV, but 19 missed by over 1 eV, and the worst by 3.9 eV. Sorted afterwards, those with a face that is said to be made neutral by a partly filled plane, or with a warning of a field, did no better than predicting no change, and those with a gap of over 6 eV were about 1.2 eV off. The work and the dipole are unchecked. About a fifth of the library was added after this comparison: most of its magnets, ordered alloys and semimetals, every crystal of over 24 atoms, and those with Pr, Nd or a noble gas.", "properties": {"valence offset": {"bar": "missed, with a mean error in a change of 0.92 eV, against a bar of 0.35 and 1.76 for predicting no change", "least_change_taken_as_resolved": "0.95 eV"}, "conduction offset": {"bar": "missed, with a mean error in a change of 0.70 eV, against a bar of 0.35 and 1.42 for predicting no change", "least_change_taken_as_resolved": "0.95 eV"}}}, "known_limit": "Our DFT code often warns that a k-mesh, which is shifted off Γ, lacks the crystal's symmetry. For 107 bulk crystals with that warning, the HSE06 gaps were within 0.1 eV of VASP's. Its effect on the slabs is untested.", "warnings": ["HSE06 can miss a magnet's gap by over 1 eV. It makes those of iron(III)'s and chromium(III)'s oxides too wide, and those of manganese(II)'s compounds too narrow.", "Nothing tests how far the two crystals would react in time, or whether this interface could be grown. Other faces, endings or oxygen contents can give very different values."], "caution": "Some of these results are doubtful; see the notes after them.", "substrate": {"formula": "GeTe", "space_group": "R3m", "lattice_lengths_A": [4.177, 4.177, 10.751], "face": "(11-20)", "cells_in_the_ending": 1, "outer_planes_before_relaxing": "GeTe, GeTe at 2.1 Å", "on_the_relaxed_bare_face": "each element's outermost atom lies at a depth of 0.0 Å for Te and 0.2 Å for Ge", "hse06_gap_eV": 0.6, "r2scan_rvv10_gap_without_spin_orbit_coupling_eV": 0.55, "spin_orbit_coupling_included": true, "bare_ionisation_energy_eV": 4.69, "bare_electron_affinity_eV": 4.08}, "film": {"formula": "NiO", "space_group": "Fm-3m", "lattice_lengths_A": [4.149, 4.149, 4.149], "face": "(100)", "cells_in_the_ending": 1, "outer_planes_before_relaxing": "Ni₂O₂, Ni₂O₂ at 2.1 Å", "on_the_relaxed_bare_face": "each element's outermost atom lies at a depth of 0.0 Å for O and 0.0 Å for Ni", "space_group_note": "The group is that without the spins. The cell was relaxed in a magnetic order of lower symmetry.", "note": "The lattice lengths are the unstrained crystal's, and the bare levels the strained film's.", "hse06_gap_eV": 4.62, "r2scan_rvv10_gap_without_spin_orbit_coupling_eV": 2.4, "spin_orbit_coupling_included": false, "bare_ionisation_energy_eV": 6.07, "bare_electron_affinity_eV": 1.45}, "fit": "3 cells of NiO(100) on 2 of GeTe(11-20), with [01-1] along [2-201], in 51.9 Å² and 152 atoms; the film is strained by +3.5% and −3.0% in the plane and +0.1% along its normal", "values": {"valence_offset_eV": -1.26, "conduction_offset_eV": 2.75, "work_of_separation_J_per_m2": 0.68, "shortest_distance_across_A": 2.83, "interface_dipole_eV": 0.13, "alignment": "straddling (type I), with the lower conduction edge in GeTe and the higher valence edge in GeTe"}, "standard_errors": {}, "definitions": {"valence_offset_eV": "The film's valence edge less the substrate's.", "conduction_offset_eV": "The film's conduction edge less the substrate's.", "work_of_separation_J_per_m2": "The energy to part the interface into two relaxed slabs, with the film still strained.", "shortest_distance_across_A": "The shortest distance between an atom of the substrate and one of the film.", "interface_dipole_eV": "How far joining raises the film's levels against the substrate's, from where a common vacuum level puts them."}, "search": ["the learned potential PET-MAD, with D3's dispersion, relaxed 32 placings, and has a work of separation of 0.59 J/m² for this one", "GeTe ends, before relaxing and in one cell of its face, in GeTe, GeTe at 2.1 Å", "NiO ends, before relaxing and in one cell of its face, in Ni₂O₂, Ni₂O₂ at 2.1 Å", "the potential has no spin, and was given Mg in place of Ni"], "other_endings": [], "bonding": "shortest distance across 2.83 Å (Ni–Te, the film's atom first); contacts within 1.17 times their covalent radii and 0.7 Å of both atoms' shortest: Ni–Te 3.9 per nm² at 2.83–2.86 Å, Ni–Ge 1.9 per nm² at 2.84 Å", "magnetism": ["bulk NiO is antiferromagnetic, with 1.6 µB on Ni, which came lowest from 3 collinear starts in VASP's r²SCAN before it was relaxed, by 170 meV for each magnetic atom; longer and non-collinear orders weren't tried, and the real crystal's may differ", "in our DFT code's spheres, which differ from VASP's, its magnetic atoms nearest the interface have 1.5 µB on Ni, against 1.6 µB on Ni at the bare face; inside the slab they have 1.6 µB on Ni", "NiO's cells are counted as magnetic ones, and its slab's moments needn't cancel", "with spins started as in the bulk, the joined cell has 0.0 µB, and its parts 0.0"], "moments_of_the_structures_atoms_bohr_magnetons": [0.0, -0.0, -0.0, -0.0, 0.0, -0.0, -0.0, -0.0, 0.0, -0.0, 0.0, -0.0, 0.0, -0.0, 0.0, -0.0, -0.0, -0.0, 0.01, -0.01, 0.0, 0.01, 0.0, -0.0, -0.0, -0.0, 0.0, -0.0, -0.0, -0.0, 0.0, -0.0, 0.0, -0.0, 0.0, -0.0, 0.0, -0.0, -0.0, 0.0, 0.02, -0.03, 0.0, 0.01, 1.56, 0.06, -1.56, -0.06, 1.57, -0.03, -1.57, 0.03, 1.56, 0.0, -1.56, -0.0, 1.56, -0.0, -1.56, 0.0, 1.56, -0.0, -1.56, 0.0, 1.56, 0.0, -1.56, -0.0, 1.55, -0.0, -1.55, 0.01, 1.55, 0.04, -1.56, -0.04, 1.53, -0.05, -1.52, 0.05, 1.56, 0.06, -1.56, -0.06, 1.57, -0.03, -1.57, 0.03, 1.56, 0.0, -1.56, -0.0, 1.56, -0.0, -1.56, 0.0, 1.56, -0.0, -1.56, 0.0, 1.56, 0.0, -1.56, -0.0, 1.55, -0.01, -1.56, 0.01, 1.55, 0.02, -1.56, -0.04, 1.53, -0.05, -1.51, 0.05, 1.56, 0.06, -1.56, -0.06, 1.57, -0.03, -1.57, 0.03, 1.56, 0.0, -1.56, -0.0, 1.56, -0.0, -1.56, 0.0, 1.56, -0.0, -1.56, 0.0, 1.56, 0.0, -1.56, -0.0, 1.55, -0.0, -1.56, 0.01, 1.55, 0.02, -1.56, -0.04, 1.53, -0.05, -1.49, 0.05], "structure": {"cell_A": [[0.281, 6.002, 0.0], [-8.639, 0.0, 0.0], [0.0, 0.0, 56.0]], "symbols": "Ge Te Ge Te Ge Te Ge Te Ge Te Ge Te Ge Te Ge Te Ge Te Ge Te Ge Te Ge Te Ge Te Ge Te Ge Te Ge Te Ge Te Ge Te Ge Te Ge Te Ge Te Ge Te Ni O Ni O Ni O Ni O Ni O Ni O Ni O Ni O Ni O Ni O Ni O Ni O Ni O Ni O Ni O Ni O Ni O Ni O Ni O Ni O Ni O Ni O Ni O Ni O Ni O Ni O Ni O Ni O Ni O Ni O Ni O Ni O Ni O Ni O Ni O Ni O Ni O Ni O Ni O Ni O Ni O Ni O Ni O Ni O Ni O Ni O Ni O Ni O Ni O Ni O Ni O Ni O Ni O Ni O", "substrate_atoms": 44, "positions_from_the_learned_potential_A": [[-0.3, 0.07, 7.87], [-0.21, 2.76, 7.6], [-2.24, 2.94, 9.48], [-2.24, 5.78, 9.67], [-0.09, 0.08, 11.95], [-0.18, 2.79, 11.87], [-2.04, 2.99, 13.93], [-2.19, 5.79, 13.93], [0.26, 5.99, 16.02], [-0.17, 2.79, 16.02], [-2.04, 2.99, 18.11], [-2.19, 5.79, 18.11], [0.26, 5.99, 20.19], [-0.17, 2.79, 20.19], [-2.04, 2.99, 22.28], [-2.19, 5.79, 22.28], [-0.1, 0.05, 24.26], [-0.18, 2.77, 24.36], [-2.23, 2.87, 26.57], [-2.23, 5.71, 26.56], [-0.32, 0.02, 28.39], [-0.27, 2.69, 28.51], [-4.62, 0.07, 7.87], [-4.53, 2.76, 7.6], [-6.56, 2.94, 9.48], [-6.56, 5.78, 9.67], [-4.41, 0.08, 11.95], [-4.5, 2.79, 11.87], [-6.36, 2.99, 13.93], [-6.51, 5.79, 13.93], [-4.06, 5.99, 16.02], [-4.49, 2.79, 16.02], [-6.36, 2.99, 18.11], [-6.51, 5.79, 18.11], [-4.06, 5.99, 20.19], [-4.49, 2.79, 20.19], [-6.36, 2.99, 22.28], [-6.51, 5.79, 22.28], [-4.44, 0.04, 24.25], [-4.52, 2.78, 24.38], [-6.54, 2.88, 26.63], [-6.55, 5.72, 26.64], [-4.54, 0.01, 28.39], [-4.47, 2.69, 28.49], [-6.82, 2.63, 48.39], [-8.19, 4.13, 48.4], [-6.68, 5.63, 48.39], [-8.33, 1.12, 48.4], [-8.19, 4.13, 46.29], [-6.68, 5.63, 46.27], [-8.33, 1.12, 46.29], [-6.82, 2.62, 46.27], [-6.68, 5.63, 44.19], [-8.33, 1.12, 44.17], [-6.82, 2.62, 44.19], [-8.19, 4.12, 44.17], [-8.33, 1.12, 42.09], [-6.82, 2.62, 42.09], [-8.19, 4.12, 42.09], [-6.68, 5.62, 42.09], [-6.82, 2.63, 40.01], [-8.19, 4.13, 40.01], [-6.68, 5.63, 40.01], [-8.33, 1.13, 40.01], [-8.19, 4.13, 37.93], [-6.68, 5.64, 37.93], [-8.33, 1.13, 37.93], [-6.82, 2.63, 37.93], [-6.68, 5.64, 35.82], [-8.33, 1.13, 35.86], [-6.82, 2.63, 35.82], [-8.19, 4.13, 35.85], [-8.33, 1.14, 33.72], [-6.82, 2.63, 33.76], [-8.19, 4.13, 33.72], [-6.68, 5.64, 33.77], [-6.82, 2.64, 31.62], [-8.18, 4.14, 31.66], [-6.68, 5.63, 31.66], [-8.32, 1.13, 31.65], [-1.06, 2.63, 48.39], [-2.43, 4.13, 48.4], [-0.92, 5.63, 48.39], [-2.57, 1.12, 48.4], [-2.43, 4.13, 46.29], [-0.92, 5.63, 46.27], [-2.57, 1.12, 46.29], [-1.06, 2.62, 46.27], [-0.92, 5.63, 44.19], [-2.57, 1.12, 44.17], [-1.06, 2.62, 44.19], [-2.43, 4.12, 44.17], [-2.57, 1.12, 42.09], [-1.06, 2.62, 42.09], [-2.43, 4.12, 42.09], [-0.92, 5.62, 42.09], [-1.06, 2.63, 40.01], [-2.43, 4.13, 40.01], [-0.92, 5.63, 40.01], [-2.57, 1.13, 40.01], [-2.43, 4.13, 37.93], [-0.92, 5.64, 37.93], [-2.57, 1.13, 37.93], [-1.06, 2.63, 37.93], [-0.92, 5.63, 35.81], [-2.57, 1.13, 35.85], [-1.06, 2.63, 35.81], [-2.43, 4.13, 35.85], [-2.57, 1.14, 33.7], [-1.06, 2.63, 33.75], [-2.43, 4.13, 33.7], [-0.92, 5.64, 33.75], [-1.06, 2.64, 31.55], [-2.43, 4.14, 31.62], [-0.92, 5.63, 31.61], [-2.57, 1.13, 31.61], [-3.94, 2.63, 48.39], [-5.31, 4.13, 48.4], [-3.8, 5.63, 48.39], [-5.45, 1.12, 48.4], [-5.31, 4.13, 46.29], [-3.8, 5.63, 46.27], [-5.45, 1.12, 46.29], [-3.94, 2.62, 46.27], [-3.8, 5.63, 44.19], [-5.45, 1.12, 44.17], [-3.94, 2.62, 44.19], [-5.31, 4.12, 44.17], [-5.45, 1.12, 42.09], [-3.94, 2.62, 42.09], [-5.31, 4.12, 42.09], [-3.8, 5.62, 42.09], [-3.94, 2.63, 40.01], [-5.31, 4.13, 40.01], [-3.8, 5.63, 40.01], [-5.45, 1.13, 40.01], [-5.31, 4.13, 37.93], [-3.8, 5.64, 37.93], [-5.45, 1.13, 37.93], [-3.94, 2.63, 37.93], [-3.8, 5.64, 35.81], [-5.45, 1.13, 35.86], [-3.94, 2.63, 35.81], [-5.31, 4.13, 35.85], [-5.44, 1.14, 33.72], [-3.94, 2.63, 33.75], [-5.31, 4.13, 33.72], [-3.8, 5.63, 33.75], [-3.95, 2.64, 31.56], [-5.32, 4.14, 31.66], [-3.81, 5.63, 31.6], [-5.46, 1.12, 31.65]], "relaxed_positions_A": [[-0.3, 0.07, 7.87], [-0.21, 2.76, 7.6], [-2.24, 2.94, 9.48], [-2.24, 5.78, 9.67], [-0.09, 0.08, 11.95], [-0.18, 2.79, 11.87], [-2.04, 2.99, 13.93], [-2.19, 5.79, 13.93], [0.26, 5.99, 16.02], [-0.17, 2.79, 16.02], [-2.04, 2.99, 18.11], [-2.19, 5.79, 18.11], [0.26, 5.99, 20.19], [-0.17, 2.79, 20.19], [-2.04, 2.99, 22.28], [-2.19, 5.79, 22.28], [-0.07, 0.06, 24.36], [-0.2, 2.76, 24.42], [-2.3, 2.91, 26.72], [-2.3, 5.74, 26.7], [-0.42, 0.09, 28.67], [-0.35, 2.74, 28.67], [-4.62, 0.07, 7.87], [-4.53, 2.76, 7.6], [-6.56, 2.94, 9.48], [-6.56, 5.78, 9.67], [-4.41, 0.08, 11.95], [-4.5, 2.79, 11.87], [-6.36, 2.99, 13.93], [-6.51, 5.79, 13.93], [-4.06, 5.99, 16.02], [-4.49, 2.79, 16.02], [-6.36, 2.99, 18.11], [-6.51, 5.79, 18.11], [-4.06, 5.99, 20.19], [-4.49, 2.79, 20.19], [-6.36, 2.99, 22.28], [-6.51, 5.79, 22.28], [-4.4, 0.04, 24.34], [-4.56, 2.77, 24.44], [-6.56, 2.93, 26.75], [-6.62, 5.75, 26.84], [-4.56, 0.09, 28.68], [-4.5, 2.74, 28.63], [-6.82, 2.61, 48.15], [-8.19, 4.11, 48.17], [-6.68, 5.61, 48.15], [-8.33, 1.11, 48.17], [-8.19, 4.11, 46.06], [-6.68, 5.61, 46.04], [-8.33, 1.11, 46.06], [-6.82, 2.61, 46.04], [-6.68, 5.61, 43.96], [-8.33, 1.11, 43.94], [-6.82, 2.61, 43.96], [-8.19, 4.11, 43.94], [-8.33, 1.11, 41.85], [-6.82, 2.61, 41.85], [-8.19, 4.11, 41.85], [-6.68, 5.61, 41.85], [-6.82, 2.61, 39.77], [-8.19, 4.11, 39.77], [-6.68, 5.61, 39.77], [-8.33, 1.11, 39.77], [-8.19, 4.12, 37.7], [-6.68, 5.62, 37.7], [-8.33, 1.12, 37.7], [-6.82, 2.62, 37.7], [-6.68, 5.63, 35.63], [-8.33, 1.12, 35.63], [-6.82, 2.62, 35.63], [-8.19, 4.12, 35.63], [-8.34, 1.14, 33.55], [-6.82, 2.63, 33.57], [-8.2, 4.13, 33.56], [-6.68, 5.64, 33.58], [-6.82, 2.66, 31.51], [-8.17, 4.16, 31.54], [-6.68, 5.65, 31.54], [-8.31, 1.14, 31.51], [-1.06, 2.61, 48.15], [-2.43, 4.11, 48.17], [-0.92, 5.61, 48.15], [-2.58, 1.11, 48.17], [-2.43, 4.11, 46.06], [-0.92, 5.61, 46.04], [-2.57, 1.11, 46.06], [-1.06, 2.61, 46.04], [-0.92, 5.61, 43.96], [-2.57, 1.11, 43.94], [-1.06, 2.61, 43.96], [-2.43, 4.11, 43.94], [-2.57, 1.11, 41.85], [-1.06, 2.61, 41.85], [-2.43, 4.11, 41.85], [-0.92, 5.61, 41.85], [-1.06, 2.61, 39.77], [-2.43, 4.11, 39.77], [-0.92, 5.61, 39.77], [-2.57, 1.11, 39.77], [-2.43, 4.12, 37.7], [-0.92, 5.62, 37.7], [-2.57, 1.12, 37.7], [-1.06, 2.62, 37.7], [-0.92, 5.63, 35.62], [-2.57, 1.12, 35.62], [-1.07, 2.62, 35.62], [-2.43, 4.13, 35.62], [-2.57, 1.14, 33.51], [-1.07, 2.63, 33.53], [-2.43, 4.13, 33.53], [-0.92, 5.64, 33.54], [-1.05, 2.66, 31.41], [-2.43, 4.16, 31.49], [-0.92, 5.64, 31.46], [-2.58, 1.13, 31.47], [-3.94, 2.61, 48.15], [-5.31, 4.11, 48.17], [-3.8, 5.61, 48.15], [-5.45, 1.11, 48.17], [-5.31, 4.11, 46.06], [-3.8, 5.61, 46.04], [-5.45, 1.11, 46.06], [-3.94, 2.61, 46.04], [-3.8, 5.61, 43.96], [-5.45, 1.11, 43.94], [-3.94, 2.61, 43.96], [-5.31, 4.11, 43.94], [-5.45, 1.11, 41.85], [-3.94, 2.61, 41.85], [-5.31, 4.11, 41.85], [-3.8, 5.61, 41.85], [-3.94, 2.61, 39.77], [-5.31, 4.11, 39.77], [-3.8, 5.61, 39.77], [-5.45, 1.11, 39.77], [-5.31, 4.12, 37.7], [-3.8, 5.62, 37.7], [-5.45, 1.12, 37.7], [-3.94, 2.62, 37.7], [-3.8, 5.63, 35.62], [-5.45, 1.12, 35.63], [-3.94, 2.62, 35.62], [-5.31, 4.12, 35.63], [-5.45, 1.14, 33.55], [-3.94, 2.63, 33.53], [-5.3, 4.14, 33.56], [-3.8, 5.64, 33.54], [-3.95, 2.66, 31.44], [-5.33, 4.16, 31.55], [-3.81, 5.64, 31.45], [-5.47, 1.13, 31.52]], "largest_force_eV_per_A": 0.079}, "notes_on_the_results": {"warnings": ["The comparison with measurements had no search of the whole zone, and took every spin–orbit shift from r²SCAN, so it doesn't test how the edges of GeTe are found here."]}, "run_times": ["structure search with the learned potential PET-MAD and D3 (152 atoms): 199 s on 16 vCPUs (Intel Xeon).", "r²SCAN+rVV10 potentials and edges of a bulk crystal in our DFT code, 2 runs (2 to 4 atoms): 7 to 11 s each on 16 vCPUs (AMD EPYC).", "HSE06 band edges of a bulk crystal in our DFT code, 2 runs (2 to 4 atoms): 9 to 11 s each on 16 vCPUs (AMD EPYC).", "r²SCAN+rVV10 relaxation of a slab in our DFT code, 4 runs (44 to 152 atoms): 73 to 3,953 s each on 16 vCPUs (AMD EPYC, Intel Xeon).", "r²SCAN+rVV10 single point of a slab in our DFT code (152 atoms): 420 s on 60 vCPUs (Intel Xeon).", "r²SCAN+rVV10 single point of a slab in our DFT code, 2 runs (44 to 108 atoms): 35 to 246 s each on 16 vCPUs (AMD EPYC).", "HSE06 band edges of GeTe, at listed points and over the zone, in our DFT code (2 atoms): 11 s on 16 vCPUs (AMD EPYC).", "HSE06 band edges of GeTe over the zone, without and with spin–orbit coupling, each started from r²SCAN, in our DFT code (2 atoms): 110 s on 16 vCPUs (Intel Xeon).", "HSE06 band edges of NiO, at listed points and over the zone, in our DFT code (4 atoms): 10 s on 16 vCPUs (AMD EPYC)."]}